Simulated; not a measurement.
{"formula": "CaY2Po4", "space_group": "P2/m", "property": "band gap", "method": {"name": "HSE06, without phonons or spin–orbit coupling, but for the values that name the coupling", "program": "dft", "known_error": "We have no test against measurement on compounds of Po or At, and in our tests on 56 of Tl, Pb or Bi, HSE06 without spin–orbit coupling missed the measured gap by 0.5 eV on average, and was usually too wide."}, "notes": ["The change that spin–orbit coupling makes to the gap is from HSE06 made self-consistent with it.", "The gap with the coupling is the one to compare with measurement.", "In our tests on 16 gaps under 4 eV, HSE06 with the coupling was 0.2 eV narrower than measured on average, and it can be 1 eV narrower in an ionic crystal.", "The remaining notes are on the crystal's structure and ground state.", "Nearly all the compounds of Po from which the hull is built are copies of like elements' compounds, so a missing competing phase is likelier than usual."], "caution": "Some of these results are doubtful; see the notes after them.", "values": {"band_gap_eV": 0.95, "gap_type": "direct", "valence_top_at": "Γ", "conduction_bottom_at": "Γ", "least_direct_gap_eV": 0.95, "band_gap_with_spin_orbit_eV": 0.07, "least_direct_gap_with_spin_orbit_eV": 0.07}, "structure": {"cell": {"a": 7.663, "b": 4.473, "c": 7.813, "beta": 108.04}, "sites": [["Ca", "1a", 0, 0, 0], ["Y", "1f", 0, 0.5, 0.5], ["Y", "1g", 0.5, 0, 0.5], ["Po", "2m", 0.2513, 0, 0.7457], ["Po", "2n", 0.2622, 0.5, 0.2487]], "relaxed_in": "r²SCAN+rVV10", "starting_structure": "a guess, made by putting other elements into another crystal's structure, with its cell estimated from like compounds, by learned potentials and a fit to DFT's volumes"}, "ground_state": {"method": "r²SCAN+rVV10", "program": "dft", "energy_above_hull_meV_per_atom": 14, "band_gap_eV": 0.67, "band_gap_with_spin_orbit_eV": 0.0, "magnetic_order": "none"}, "notes_on_the_results": {"notes": ["In so narrow a gap the coupling may have inverted the bands, which this calculation doesn't check."]}, "run_times": {"this_property": ["HSE06 single point with band energies, 2 runs (7 atoms): 25 s (54 k-points, bands at 2 k-points) and 39 s (45 k-points, bands at 3 k-points) on 16 vCPUs.", "HSE06 single point (7 atoms, 16 k-points): 15 s on 16 vCPUs (Intel Xeon).", "HSE06+SOC single point with band energies, 3 runs (7 atoms, 45 k-points): from 6.7 min (bands at 2 k-points) to 11 min (bands at 7 k-points) on 32 vCPUs (Intel Xeon), summing to 26 min.", "Together these used 14 vCPU-hours."]}}